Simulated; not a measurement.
{"material": "Fm-3m LaS(100) on F-43m BP(110)", "family": "metals on semiconductors and insulators", "design": {"substrate": "BP", "film": "LaS", "fit": 1}, "method": "One abrupt interface between two stoichiometric slabs in vacuum, at 0 K, with the film strained to the substrate. Each crystal was relaxed beforehand in r²SCAN+rVV10 in VASP. The learned potential PET-MAD ranked its faces and endings, and with D3 chose the arrangement, and but for a ferromagnet set the film's thinning and inner displacements and each slab's far face, which DFT holds as they are. r²SCAN+rVV10 in our DFT code (PAW, 480 eV, dipole correction) relaxed up to 6 Å on each side of the interface, and the same atoms of each slab alone, for up to three pairs of endings. The values are those of the pair with the highest work of separation less what its two cuts cost in the potential. Band edges are those of the unstrained bulk crystals in HSE06, plus any spin–orbit shift from r²SCAN in VASP, lined up by the atoms' potentials in each slab's middle, and followed to the interface along any field there.", "check_against_measurements": {"summary": "The barriers were compared with published measurements on 249 pairs, whatever face was measured and with a pair's two barriers related by its measured gap, and were 0.45 eV off for electrons and 0.53 for holes (root mean square), with the largest misses on wide gaps. Their differences between two substrates under one metal beat predicting none, though for electrons only narrowly without the gaps of over 5 eV, but those between two metals on one substrate didn't: they were 0.44 eV off against 0.38, though 70% of those measured at 0.2 eV or more had the right sign. The works were compared with those of 62 pairs, mostly from liquid drops on ceramics or glass and then raised by 28% (the median by which the solid metals' calculated surface energies exceed their liquids' measured surface tensions), and were 0.76 J/m² too high on average, most of all on nitrides, SiC and diamond, and their differences were worse than predicting none (1.04 against 0.54 J/m²). The dipole is unchecked. Where two metals' barriers were calculated to differ by 0.65 eV or more, the measured difference was typically a third of that, so a ranking of metals is the calculation's, and may not hold in real contacts. The 25 electron barriers that were calculated at 0.6 eV or less, with 1.5 eV or more for holes, were 0.5 eV too low on average. About a fifth of the library was added after this comparison: most of its magnets, ordered alloys and semimetals, every crystal of over 24 atoms, and those with Pr, Nd or a noble gas. Eleven electron barriers with those metals, seven of them Cr's, were then 0.77 eV off, or 0.43 without Cr on BN, which was 2.2 eV too low. Three more were stopped unfinished.", "properties": {"electron barrier": {"bar": "missed, with an error in a change of substrate of 0.63 eV, against a bar of 0.40 and 1.31 for predicting no change", "least_change_taken_as_resolved": "0.65 eV"}, "hole barrier": {"bar": "missed, with an error in a change of substrate of 0.80 eV, against a bar of 0.40 and 1.71 for predicting no change", "least_change_taken_as_resolved": "0.8 eV"}}, "failed": {"a barrier's change between two metals on one substrate": "an error of 0.44 eV, against a bar of 0.40 and 0.38 for predicting no change", "work of separation": "an error in a change of 1.04 J/m², against a bar of 0.45 and 0.54 for predicting no change"}}, "warnings": ["Nothing tests whether the two crystals would react, or whether this interface could be grown. Other faces, endings or oxygen contents can give very different values."], "caution": "Some of these results are doubtful; see the notes after them.", "substrate": {"formula": "BP", "space_group": "F-43m", "lattice_lengths_A": [4.527, 4.527, 4.527], "face": "(110)", "cells_in_the_ending": 1, "outer_planes_before_relaxing": "BP, BP at 1.6 Å", "hse06_gap_eV": 1.95, "spin_orbit_coupling_included": false, "bare_ionisation_energy_eV": 6.09, "bare_electron_affinity_eV": 4.14}, "film": {"formula": "LaS", "space_group": "Fm-3m", "lattice_lengths_A": [5.866, 5.866, 5.866], "face": "(100)", "cells_in_the_ending": 1, "outer_planes_before_relaxing": "LaS, LaS at 2.9 Å", "bare_work_function_eV": 2.01}, "fit": "5 cells of LaS(100) on 6 of BP(110), with [031] along [001], in 86.9 Å² and 208 atoms; the film is strained by +3.5% and −2.4% in the plane and +0.0% along its normal", "values": {"electron_barrier_eV": 1.25, "hole_barrier_eV": 0.7, "work_of_separation_J_per_m2": 1.47, "shortest_distance_across_A": 2.76, "interface_dipole_eV": -3.38}, "standard_errors": {}, "definitions": {"electron_barrier_eV": "The substrate's conduction edge less the Fermi level.", "hole_barrier_eV": "The Fermi level less the substrate's valence edge.", "work_of_separation_J_per_m2": "The energy to part the interface into two relaxed slabs, with the film still strained.", "shortest_distance_across_A": "The shortest distance between an atom of the substrate and one of the film.", "interface_dipole_eV": "How far joining raises the film's levels against the substrate's, from where a common vacuum level puts them."}, "search": ["the learned potential PET-MAD, with D3's dispersion, relaxed 32 placings, and has a work of separation of 1.48 J/m² for this one", "BP ends, before relaxing and in one cell of its face, in BP, BP at 1.6 Å", "LaS ends, before relaxing and in one cell of its face, in LaS, LaS at 2.9 Å"], "other_endings": [], "bonding": "shortest distance across 2.76 Å (La–P, the film's atom first); contacts within 1.17 times their covalent radii and 0.7 Å of both atoms' shortest: La–P 11.5 per nm² at 2.76–3.44 Å, La–B 5.8 per nm² at 2.81–3.18 Å", "structure": {"cell_A": [[0.0, 9.054, 0.0], [-9.603, 0.0, 0.0], [0.0, 0.0, 46.08]], "symbols": "B P B P B P B P B P B P B P B P B P B P B P B P B P B P B P B P B P B P B P B P B P B P B P B P B P B P B P B P B P B P B P B P B P B P B P B P B P B P B P B P B P B P B P B P B P B P B P B P B P B P B P B P B P B P B P B P B P B P B P B P B P B P B P B P B P B P B P B P B P B P B P B P B P B P B P B P B P B P B P B P B P B P B P B P La S La S La S La S La S La S La S La S La S La S La S La S La S La S La S La S La S La S La S La S", "substrate_atoms": 168, "positions_from_the_learned_potential_A": [[-4.8, 2.03, 7.1], [-6.4, 1.09, 6.62], [-6.4, 0.0, 8.34], [-4.8, 3.43, 8.37], [-4.8, 2.26, 9.98], [-6.4, 1.13, 9.96], [-6.4, 0.0, 11.57], [-4.8, 3.4, 11.57], [-4.8, 2.26, 13.17], [-6.4, 1.13, 13.17], [-6.4, 0.0, 14.77], [-4.8, 3.4, 14.77], [-4.8, 2.26, 16.37], [-6.4, 1.13, 16.37], [-6.4, 0.0, 17.97], [-4.8, 3.4, 17.97], [-4.8, 2.26, 19.57], [-6.4, 1.13, 19.57], [-6.4, 0.0, 21.17], [-4.8, 3.4, 21.17], [-4.8, 2.26, 22.77], [-6.4, 1.13, 22.78], [-6.41, 0.0, 24.39], [-4.79, 3.38, 24.39], [-4.81, 2.22, 26.0], [-6.41, 1.11, 26.05], [-6.36, 0.01, 27.63], [-4.87, 3.41, 27.63], [-4.8, 6.56, 7.1], [-6.4, 5.61, 6.62], [-6.4, 4.53, 8.34], [-4.8, 7.95, 8.37], [-4.8, 6.79, 9.98], [-6.4, 5.66, 9.96], [-6.4, 4.53, 11.57], [-4.8, 7.92, 11.57], [-4.8, 6.79, 13.17], [-6.4, 5.66, 13.17], [-6.4, 4.53, 14.77], [-4.8, 7.92, 14.77], [-4.8, 6.79, 16.37], [-6.4, 5.66, 16.37], [-6.4, 4.53, 17.97], [-4.8, 7.92, 17.97], [-4.8, 6.79, 19.57], [-6.4, 5.66, 19.57], [-6.4, 4.53, 21.17], [-4.8, 7.92, 21.17], [-4.8, 6.79, 22.76], [-6.4, 5.66, 22.77], [-6.4, 4.51, 24.35], [-4.8, 7.93, 24.36], [-4.8, 6.79, 25.93], [-6.41, 5.71, 25.95], [-6.46, 4.36, 27.25], [-4.74, 7.93, 27.52], [-1.6, 2.03, 7.1], [-3.2, 1.09, 6.62], [-3.2, 0.0, 8.34], [-1.6, 3.43, 8.37], [-1.6, 2.26, 9.98], [-3.2, 1.13, 9.96], [-3.2, 0.0, 11.57], [-1.6, 3.4, 11.57], [-1.6, 2.26, 13.17], [-3.2, 1.13, 13.17], [-3.2, 0.0, 14.77], [-1.6, 3.4, 14.77], [-1.6, 2.26, 16.37], [-3.2, 1.13, 16.37], [-3.2, 0.0, 17.97], [-1.6, 3.4, 17.97], [-1.6, 2.26, 19.57], [-3.2, 1.13, 19.57], [-3.2, 0.0, 21.17], [-1.6, 3.4, 21.17], [-1.6, 2.26, 22.77], [-3.2, 1.14, 22.78], [-3.21, 0.01, 24.38], [-1.6, 3.39, 24.38], [-1.62, 2.25, 25.98], [-3.19, 1.12, 26.04], [-3.14, 8.97, 27.55], [-1.66, 3.39, 27.65], [-1.6, 6.56, 7.1], [-3.2, 5.61, 6.62], [-3.2, 4.53, 8.34], [-1.6, 7.95, 8.37], [-1.6, 6.79, 9.98], [-3.2, 5.66, 9.96], [-3.2, 4.53, 11.57], [-1.6, 7.92, 11.57], [-1.6, 6.79, 13.17], [-3.2, 5.66, 13.17], [-3.2, 4.53, 14.77], [-1.6, 7.92, 14.77], [-1.6, 6.79, 16.37], [-3.2, 5.66, 16.37], [-3.2, 4.53, 17.97], [-1.6, 7.92, 17.97], [-1.6, 6.79, 19.57], [-3.2, 5.66, 19.57], [-3.2, 4.53, 21.17], [-1.6, 7.92, 21.17], [-1.6, 6.79, 22.77], [-3.2, 5.66, 22.77], [-3.2, 4.52, 24.36], [-1.61, 7.93, 24.37], [-1.59, 6.76, 25.93], [-3.21, 5.67, 25.97], [-3.24, 4.47, 27.41], [-1.53, 7.88, 27.6], [-8.0, 2.03, 7.1], [-9.6, 1.09, 6.62], [-9.6, 0.0, 8.34], [-8.0, 3.43, 8.37], [-8.0, 2.26, 9.98], [-9.6, 1.13, 9.96], [0.0, 0.0, 11.57], [-8.0, 3.4, 11.57], [-8.0, 2.26, 13.17], [0.0, 1.13, 13.17], [0.0, 0.0, 14.77], [-8.0, 3.4, 14.77], [-8.0, 2.26, 16.37], [0.0, 1.13, 16.37], [0.0, 0.0, 17.97], [-8.0, 3.4, 17.97], [-8.0, 2.26, 19.57], [0.0, 1.13, 19.57], [0.0, 0.0, 21.17], [-8.0, 3.4, 21.17], [-8.0, 2.26, 22.76], [-0.0, 1.14, 22.77], [-0.0, 0.01, 24.36], [-8.0, 3.39, 24.36], [-7.99, 2.25, 25.94], [-9.59, 1.16, 26.0], [-9.54, 8.86, 27.32], [-8.1, 3.45, 27.54], [-8.0, 6.56, 7.1], [-9.6, 5.61, 6.62], [-9.6, 4.53, 8.34], [-8.0, 7.95, 8.37], [-8.0, 6.79, 9.98], [-9.6, 5.66, 9.96], [0.0, 4.53, 11.57], [-8.0, 7.92, 11.57], [-8.0, 6.79, 13.17], [0.0, 5.66, 13.17], [0.0, 4.53, 14.77], [-8.0, 7.92, 14.77], [-8.0, 6.79, 16.37], [0.0, 5.66, 16.37], [0.0, 4.53, 17.97], [-8.0, 7.92, 17.97], [-8.0, 6.79, 19.57], [0.0, 5.66, 19.57], [0.0, 4.53, 21.17], [-8.0, 7.92, 21.17], [-8.0, 6.79, 22.77], [-0.0, 5.66, 22.77], [-9.6, 4.52, 24.36], [-8.01, 7.93, 24.37], [-8.01, 6.79, 25.95], [-0.01, 5.65, 25.98], [-0.08, 4.53, 27.51], [-7.92, 7.87, 27.63], [-0.7, 3.44, 39.2], [-3.58, 4.35, 39.46], [-3.58, 4.35, 36.42], [-0.7, 3.45, 36.41], [-0.68, 3.45, 33.51], [-3.58, 4.36, 33.4], [-3.54, 4.3, 30.13], [-0.58, 3.47, 30.72], [-6.46, 5.25, 39.2], [-9.34, 6.16, 39.46], [-9.34, 6.16, 36.42], [-6.46, 5.26, 36.41], [-6.48, 5.25, 33.47], [-9.35, 6.17, 33.39], [-9.49, 6.23, 29.79], [-6.47, 5.22, 30.57], [-8.38, 8.88, 39.2], [-1.66, 0.73, 39.46], [-1.66, 0.73, 36.42], [-8.38, 8.88, 36.41], [-8.41, 8.88, 33.51], [-1.66, 0.74, 33.4], [-1.7, 0.82, 29.87], [-8.52, 8.95, 30.69], [-4.54, 1.63, 39.2], [-7.42, 2.54, 39.46], [-7.42, 2.54, 36.42], [-4.54, 1.63, 36.41], [-4.52, 1.63, 33.55], [-7.4, 2.53, 33.37], [-7.15, 2.4, 30.01], [-4.43, 1.57, 30.73], [-2.62, 7.06, 39.2], [-5.5, 7.97, 39.46], [-5.5, 7.97, 36.42], [-2.62, 7.07, 36.41], [-2.62, 7.07, 33.51], [-5.52, 7.97, 33.4], [-5.66, 7.99, 30.12], [-2.68, 7.06, 30.69]], "relaxed_positions_A": [[-4.8, 2.03, 7.1], [-6.4, 1.09, 6.62], [-6.4, 0.0, 8.34], [-4.8, 3.43, 8.37], [-4.8, 2.26, 9.98], [-6.4, 1.13, 9.96], [-6.4, 0.0, 11.57], [-4.8, 3.4, 11.57], [-4.8, 2.26, 13.17], [-6.4, 1.13, 13.17], [-6.4, 0.0, 14.77], [-4.8, 3.4, 14.77], [-4.8, 2.26, 16.37], [-6.4, 1.13, 16.37], [-6.4, 0.0, 17.97], [-4.8, 3.4, 17.97], [-4.8, 2.26, 19.57], [-6.4, 1.13, 19.57], [-6.4, 0.0, 21.17], [-4.8, 3.4, 21.17], [-4.8, 2.26, 22.78], [-6.41, 1.13, 22.79], [-6.41, 0.01, 24.4], [-4.8, 3.37, 24.4], [-4.8, 2.21, 26.01], [-6.4, 1.09, 26.07], [-6.36, -0.01, 27.67], [-4.88, 3.38, 27.66], [-4.8, 6.56, 7.1], [-6.4, 5.61, 6.62], [-6.4, 4.53, 8.34], [-4.8, 7.95, 8.37], [-4.8, 6.79, 9.98], [-6.4, 5.66, 9.96], [-6.4, 4.53, 11.57], [-4.8, 7.92, 11.57], [-4.8, 6.79, 13.17], [-6.4, 5.66, 13.17], [-6.4, 4.53, 14.77], [-4.8, 7.92, 14.77], [-4.8, 6.79, 16.37], [-6.4, 5.66, 16.37], [-6.4, 4.53, 17.97], [-4.8, 7.92, 17.97], [-4.8, 6.79, 19.57], [-6.4, 5.66, 19.57], [-6.4, 4.53, 21.17], [-4.8, 7.92, 21.17], [-4.8, 6.79, 22.77], [-6.4, 5.66, 22.77], [-6.4, 4.5, 24.36], [-4.81, 7.93, 24.37], [-4.81, 6.78, 25.94], [-6.42, 5.7, 25.95], [-6.47, 4.33, 27.23], [-4.75, 7.87, 27.55], [-1.6, 2.03, 7.1], [-3.2, 1.09, 6.62], [-3.2, 0.0, 8.34], [-1.6, 3.43, 8.37], [-1.6, 2.26, 9.98], [-3.2, 1.13, 9.96], [-3.2, 0.0, 11.57], [-1.6, 3.4, 11.57], [-1.6, 2.26, 13.17], [-3.2, 1.13, 13.17], [-3.2, 0.0, 14.77], [-1.6, 3.4, 14.77], [-1.6, 2.26, 16.37], [-3.2, 1.13, 16.37], [-3.2, 0.0, 17.97], [-1.6, 3.4, 17.97], [-1.6, 2.26, 19.57], [-3.2, 1.13, 19.57], [-3.2, 0.0, 21.17], [-1.6, 3.4, 21.17], [-1.6, 2.26, 22.78], [-3.2, 1.13, 22.78], [-3.21, 0.01, 24.39], [-1.6, 3.39, 24.39], [-1.62, 2.26, 26.0], [-3.19, 1.1, 26.06], [-3.13, 8.92, 27.56], [-1.66, 3.41, 27.7], [-1.6, 6.56, 7.1], [-3.2, 5.61, 6.62], [-3.2, 4.53, 8.34], [-1.6, 7.95, 8.37], [-1.6, 6.79, 9.98], [-3.2, 5.66, 9.96], [-3.2, 4.53, 11.57], [-1.6, 7.92, 11.57], [-1.6, 6.79, 13.17], [-3.2, 5.66, 13.17], [-3.2, 4.53, 14.77], [-1.6, 7.92, 14.77], [-1.6, 6.79, 16.37], [-3.2, 5.66, 16.37], [-3.2, 4.53, 17.97], [-1.6, 7.92, 17.97], [-1.6, 6.79, 19.57], [-3.2, 5.66, 19.57], [-3.2, 4.53, 21.17], [-1.6, 7.92, 21.17], [-1.6, 6.79, 22.77], [-3.2, 5.66, 22.77], [-3.2, 4.52, 24.36], [-1.61, 7.94, 24.38], [-1.6, 6.77, 25.93], [-3.22, 5.67, 25.96], [-3.26, 4.39, 27.35], [-1.52, 7.84, 27.66], [-8.0, 2.03, 7.1], [-9.6, 1.09, 6.62], [-9.6, 0.0, 8.34], [-8.0, 3.43, 8.37], [-8.0, 2.26, 9.98], [-9.6, 1.13, 9.96], [0.0, 0.0, 11.57], [-8.0, 3.4, 11.57], [-8.0, 2.26, 13.17], [0.0, 1.13, 13.17], [0.0, 0.0, 14.77], [-8.0, 3.4, 14.77], [-8.0, 2.26, 16.37], [0.0, 1.13, 16.37], [0.0, 0.0, 17.97], [-8.0, 3.4, 17.97], [-8.0, 2.26, 19.57], [0.0, 1.13, 19.57], [0.0, 0.0, 21.17], [-8.0, 3.4, 21.17], [-8.0, 2.26, 22.77], [-0.0, 1.14, 22.77], [-0.01, 0.01, 24.37], [-8.0, 3.38, 24.37], [-7.98, 2.25, 25.97], [-9.59, 1.16, 26.01], [-9.54, 8.85, 27.35], [-8.12, 3.44, 27.59], [-8.0, 6.56, 7.1], [-9.6, 5.61, 6.62], [-9.6, 4.53, 8.34], [-8.0, 7.95, 8.37], [-8.0, 6.79, 9.98], [-9.6, 5.66, 9.96], [0.0, 4.53, 11.57], [-8.0, 7.92, 11.57], [-8.0, 6.79, 13.17], [0.0, 5.66, 13.17], [0.0, 4.53, 14.77], [-8.0, 7.92, 14.77], [-8.0, 6.79, 16.37], [0.0, 5.66, 16.37], [0.0, 4.53, 17.97], [-8.0, 7.92, 17.97], [-8.0, 6.79, 19.57], [0.0, 5.66, 19.57], [0.0, 4.53, 21.17], [-8.0, 7.92, 21.17], [-8.01, 6.79, 22.78], [-0.0, 5.66, 22.77], [-9.6, 4.52, 24.37], [-8.01, 7.93, 24.39], [-8.03, 6.79, 25.97], [-0.02, 5.64, 25.98], [-0.08, 4.55, 27.53], [-7.93, 7.86, 27.67], [-0.67, 3.42, 39.21], [-3.56, 4.33, 39.46], [-3.55, 4.32, 36.42], [-0.68, 3.42, 36.41], [-0.65, 3.42, 33.5], [-3.55, 4.33, 33.38], [-3.52, 4.29, 30.17], [-0.57, 3.43, 30.74], [-6.44, 5.23, 39.21], [-9.32, 6.14, 39.46], [-9.31, 6.13, 36.42], [-6.44, 5.23, 36.41], [-6.45, 5.22, 33.47], [-9.32, 6.14, 33.41], [-9.44, 6.18, 29.81], [-6.44, 5.19, 30.6], [-8.36, 8.85, 39.21], [-1.63, 0.7, 39.46], [-1.63, 0.7, 36.42], [-8.36, 8.85, 36.41], [-8.38, 8.86, 33.5], [-1.63, 0.71, 33.41], [-1.66, 0.8, 29.83], [-8.49, 8.91, 30.7], [-4.52, 1.61, 39.21], [-7.4, 2.51, 39.46], [-7.39, 2.51, 36.42], [-4.52, 1.61, 36.41], [-4.5, 1.6, 33.53], [-7.37, 2.51, 33.37], [-7.14, 2.36, 30.06], [-4.38, 1.56, 30.73], [-2.59, 7.04, 39.21], [-5.48, 7.95, 39.46], [-5.47, 7.95, 36.42], [-2.6, 7.04, 36.41], [-2.59, 7.05, 33.49], [-5.49, 7.94, 33.39], [-5.6, 7.98, 30.17], [-2.66, 7.03, 30.7]], "largest_force_eV_per_A": 0.071}, "notes_on_the_results": {"known_limit": "Against measurements of liquid metals on crystals with a gap, this method's works of separation did worse than predicting no change. They are those of ideal, clean faces, and can be many times the measured ones, above all on diamond, SiC and nitrides. Our DFT code often warns that a k-mesh, which is shifted off Γ, lacks the crystal's symmetry. For 107 bulk crystals with that warning, the HSE06 gaps were within 0.1 eV of VASP's. Its effect on the slabs is untested. "}, "run_times": ["structure search with the learned potential PET-MAD and D3 (208 atoms): 532 s on 16 vCPUs (Intel Xeon).", "r²SCAN+rVV10 potentials and edges of a bulk crystal in our DFT code (2 atoms): 6 s on 16 vCPUs (Intel Xeon).", "HSE06 band edges of a bulk crystal in our DFT code (2 atoms): 7 s on 16 vCPUs (Intel Xeon).", "r²SCAN+rVV10 relaxation of a slab in our DFT code, 3 runs (40 to 208 atoms): 26 to 225 s each on 16 vCPUs (AMD EPYC).", "r²SCAN+rVV10 single point of a slab in our DFT code, 3 runs (40 to 208 atoms): 64 to 340 s each on 16 vCPUs (AMD EPYC, Intel Xeon)."]}